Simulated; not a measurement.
{"subject": "Segregation of Ge to the Σ5 (001) twist boundary of Rh (fcc)", "series": ["Guests at the Σ5 (001) twist boundary of Rh (fcc), in which the guest changes", "Ge at the grain boundaries of Rh (fcc), in which the boundary changes", "Ge at the Σ5 (001) twist boundary of fcc metals, in which the host changes"], "method": "Plane-wave PAW r²SCAN, at a cutoff of 450 eV, with no spin–orbit coupling, zero-point energy or entropy. The periodic cell has 150 sites and one guest for every 0.72 nm² of the boundary, 8.5 Å from its images. Its size is fixed, and its second boundary, whose atoms are held, is 13.6 Å away. The learned potential PET-MAD proposed forms at the boundary from 35 starts. r²SCAN relaxed 10 of those forms, mostly the likeliest to be lowest. The perfect crystal, in a cell of 108 sites, was searched likewise. The starts had the guest both on sites and in holes, and an atom that it replaces goes to the perfect crystal. The boundary has more symmetry than the whole cell, so some of the forms that were relaxed may be near copies. Only the lowest of any that match is listed. A guest beside a vacancy wasn't tried, and a large one may lie lower there. Relaxations ran to 0.015 eV/Å, looser than the program's default, on 5 k-points with a Gaussian smearing of 0.25 eV. Each energy is a single point on 27 k-points, at a smearing of 0.15 eV, with a search for lower electronic states, extrapolated to no smearing. In those the program solves a few k-points and interpolates to the rest, which isn't its default, and the search's trials take a coarser mesh. The other cells' meshes are about as dense. The other methods are such single points on r²SCAN's lowest structures, scaled to their own volume of Rh: PBEsol (360 eV, lengths × 0.9943) and RPBE (360 eV, lengths × 1.0142). Neighbours are an element's atoms up to 1.25 times as far as its nearest. A segregation energy is a form's energy less that of the guest's lowest form in the perfect crystal, so a negative one means that the boundary binds it. Whether the guest would dissolve or precipitate isn't tested.", "known_errors": "In our tests on 14 cases in metals, twice the area moved the lowest segregation energy by 0.04 eV on average (6% of the mean size, and at most 0.20 eV), and the change in the work of separation by 0.05 eV on average (5% of the mean size, and at most 0.39 eV). Harder searches on other potentials found a form over 0.05 eV lower, in the bulk or at the boundary, in none of 40 random cases, and on the faces in 1 of 40.", "lab_check": "This sort missed its lab check, of segregation energies in metals. Differences between guests' enthalpies in one metal were off by 0.43 eV, or 139% of their measured size. The median of three of our higher-energy boundaries stood for a polycrystal. Ours is the lowest site's energy at 0 K, while a measurement is made hot, and averages over many sites.", "clean_boundary": {"method": "r²SCAN", "crystal": "fcc", "sigma": 5, "disorientation_deg": 36.87, "energy_J_m2": 1.203, "excess_volume_A": 0.25, "work_of_separation_J_m2": 4.09, "roomiest_hole_radius_A": 2.0, "roomiest_hole_radius_in_the_bulk_A": 1.9, "repeat_in_coincidence_cells": 1, "found_by": "A search of 1,241 trials on interatomic potentials, ranked by the learned PET-MAD, varied the grains' slide, the boundary's number of atoms and its repeat, at the crystal's composition. r²SCAN relaxed the lowest candidates, and this is the lowest of those that ended soundly, or the simplest that ties with it. Another form lies within 3% of its energy."}, "in_the_perfect_crystal": [{"form": "in place of Rh", "r²SCAN": {"site_without_the_guest": {"neighbours": "12 Rh at a mean 2.69 Å", "Voronoi_volume_A3": 13.7}, "guest_to_neighbours_A": {"Rh": [2.68, 2.68, 2.68, 2.68, 2.68, 2.68, 2.68, 2.68, 2.68, 2.68, 2.68, 2.69]}, "guest_Voronoi_volume_A3": 13.7, "largest_move_of_the_host_A": 0.01, "guest_Bader_charge_e": 0.46}}], "at_the_boundary": [{"form": "in place of Rh, 1.1 Å from the plane", "r²SCAN": {"site_without_the_guest": {"neighbours": "10 Rh at a mean 2.65 Å", "Voronoi_volume_A3": 14.5}, "guest_to_neighbours_A": {"Rh": [2.41, 2.59, 2.6, 2.62, 2.62, 2.63, 2.66, 2.71, 2.75, 2.78]}, "guest_Voronoi_volume_A3": 14.2, "largest_move_of_the_host_A": 0.13, "guest_Bader_charge_e": 0.46, "segregation_energy_eV": -0.56}}, {"form": "in place of Rh, 0.9 Å from the plane (the roomiest site)", "r²SCAN": {"site_without_the_guest": {"neighbours": "12 Rh at a mean 2.77 Å", "Voronoi_volume_A3": 15.3}, "guest_to_neighbours_A": {"Rh": [2.73, 2.73, 2.74, 2.74, 2.74, 2.74, 2.75, 2.75, 2.82, 2.82, 2.82, 2.82]}, "guest_Voronoi_volume_A3": 15.3, "largest_move_of_the_host_A": 0.02, "guest_Bader_charge_e": 0.38, "segregation_energy_eV": -0.06}}, {"form": "in place of Rh, 3.0 Å from the plane (the tightest site)", "r²SCAN": {"site_without_the_guest": {"neighbours": "12 Rh at a mean 2.67 Å", "Voronoi_volume_A3": 13.5}, "guest_to_neighbours_A": {"Rh": [2.62, 2.62, 2.62, 2.63, 2.67, 2.67, 2.67, 2.68, 2.7, 2.7, 2.7, 2.7]}, "guest_Voronoi_volume_A3": 13.4, "largest_move_of_the_host_A": 0.02, "guest_Bader_charge_e": 0.48, "segregation_energy_eV": -0.01}}], "lowest_form": {"segregation_energy_eV": {"r²SCAN": -0.56, "PBEsol": -0.58, "RPBE": -0.52}, "agreement": "The methods agree on the sign. In r²SCAN, PBEsol and RPBE the boundary binds the guest. They span 0.06 eV, or 10% of the largest."}, "cohesion": {"method": "The cell is parted at the weakest cut that was found for the clean boundary (others may be as weak) by 13 Å of vacuum, with a dipole correction, and relaxed. The change in the work of separation is the guest's energy on the faces less that in its lowest form at the boundary (Rice and Wang's measure), so a positive one strengthens it and a negative one embrittles it. This is ideal brittle parting, with no plasticity, and it matters only as far as the guest gathers there. r²SCAN relaxed 3 of the potential's forms on the faces.", "lab_check": "This sort passed its lab check, of the sign of a guest's effect on cohesion in metals. Most of those measurements are loose, and the size of the change is unchecked.", "with_the_guest_in_its_lowest_form_on_or_just_under_either_face": {"form": "added, 1.5 Å beyond the outermost plane of a face", "r²SCAN": {"guest_to_neighbours_A": {"Rh": [2.44, 2.44, 2.44, 2.44]}, "largest_move_of_the_host_A": 0.09, "guest_Bader_charge_e": 0.34, "change_in_work_function_eV": -0.05, "segregation_energy_eV": -1.22}, "change_in_work_of_separation_eV_per_guest": {"r²SCAN": -0.66, "PBEsol": -0.61, "RPBE": -0.56}, "at_this_coverage": {"r²SCAN": {"J_m2": -0.15, "percent_of_the_clean_work": -3.6}}, "agreement": "The methods agree on the sign. In r²SCAN, PBEsol and RPBE it lowers the work of separation of the boundary. They span 0.10 eV, or 15% of the largest."}, "with_the_guest_left_where_that_cut_finds_it": {"form": "in place of Rh, in the outermost plane of a face", "r²SCAN": {"site_without_the_guest": {"neighbours": "8 Rh at a mean 2.66 Å"}, "guest_to_neighbours_A": {"Rh": [2.66, 2.66, 2.66, 2.66, 2.67, 2.67, 2.67, 2.67]}, "largest_move_of_the_host_A": 0.04, "guest_Bader_charge_e": 0.29, "change_in_work_function_eV": -0.07, "segregation_energy_eV": -0.99}, "change_in_work_of_separation_eV_per_guest": {"r²SCAN": -0.43, "PBEsol": -0.45, "RPBE": -0.37}, "at_this_coverage": {"r²SCAN": {"J_m2": -0.1, "percent_of_the_clean_work": -2.3}}, "agreement": "The methods agree on the sign. In r²SCAN, PBEsol and RPBE it lowers the work of this parting, which isn't the easiest. They span 0.08 eV, or 18% of the largest."}}, "structure": {"about": "The lowest form at the boundary, relaxed in r²SCAN, in Å, from the guest outwards. The boundary is normal to z.", "cell": [[6.009, 6.009, 0.0], [-6.009, 6.009, 0.0], [-1.795, 2.99, 29.013]], "atoms": "Ge 0.00 0.00 0.00; Rh -0.75 -0.57 -2.22; Rh 1.74 0.56 1.83; Rh -0.67 1.77 1.78; Rh 0.51 -1.85 1.78; Rh 2.31 -1.23 -0.05; Rh 1.17 2.36 -0.05; Rh -1.86 -0.66 1.78; Rh -2.47 1.10 -0.09; Rh 1.71 0.61 -2.07; Rh -1.27 -2.46 -0.27; Rh -1.89 1.87 -2.36; Rh -0.08 -0.04 3.70; Rh 3.53 1.13 -0.05; Rh -1.26 3.55 -0.28; Rh 0.50 -2.96 -2.32; Rh 1.15 -3.67 -0.04; Rh 0.48 3.05 -2.33; Rh -3.70 -1.23 -0.02; Rh 2.93 -1.80 -2.36; Rh -3.10 -1.82 -2.33; Rh -0.09 1.21 -4.14; Rh 1.09 -1.16 -4.13; Rh 1.13 2.37 3.70; Rh 2.33 -1.25 3.69; Rh 2.95 2.96 1.79; Rh 0.52 4.15 1.78; Rh 4.14 -0.66 1.78; Rh -2.46 1.16 3.69; Rh -3.06 2.96 1.76; Rh -1.27 -2.44 3.70; Rh -0.67 -4.23 1.78; Rh -4.27 0.57 1.82; Rh -4.30 0.61 -2.10; Rh -2.51 0.02 -4.14; Rh -1.30 -2.38 -4.17; Rh -1.88 -4.17 -2.33; Rh 3.55 1.17 3.70; Rh -1.28 3.57 3.70; Rh 2.30 2.40 -4.15; Rh 1.14 -3.65 3.70; Rh -3.68 -1.25 3.70; Rh 3.49 0.02 -4.15; Rh -1.30 3.63 -4.20; Rh 5.28 -0.60 -2.32; Rh 1.73 0.56 5.59; Rh -0.67 1.77 5.60; Rh 0.53 -1.83 5.59; Rh -1.88 -0.64 5.59; Rh 2.29 -3.60 -4.16; Rh 5.96 -0.02 -0.03; Rh -0.70 -0.58 -6.05; Rh 1.70 0.62 -6.05; Rh -0.09 -4.79 -4.14; Rh -4.90 -1.17 -4.15; Rh -1.90 1.80 -6.06; Rh 0.51 -2.99 -6.06; Rh 0.51 3.02 -6.06; Rh 2.90 -1.78 -6.06; Rh 2.93 2.96 5.59; Rh 4.13 -0.64 5.59; Rh 0.53 4.18 5.59; Rh -0.08 5.97 3.69; Rh -3.11 -1.79 -6.05; Rh -3.08 2.96 5.60; Rh -0.67 -4.24 5.60; Rh -4.28 0.57 5.59; Rh -4.30 0.62 -6.06; Rh -0.07 -0.03 7.50; Rh -1.90 -4.20 -6.06; Rh 2.33 -1.23 7.49; Rh 1.13 2.38 7.50; Rh -1.28 -2.43 7.49; Rh -2.48 1.17 7.50; Rh -0.10 1.21 -7.96; Rh 5.31 -0.57 -6.06; Rh 1.10 -1.19 -7.95; Rh -2.51 0.00 -7.96; Rh 3.53 1.17 7.50; Rh -1.28 3.57 7.49; Rh 1.12 -3.63 7.50; Rh -1.29 -2.39 -7.96; Rh -3.68 -1.23 7.49; Rh 2.32 2.42 -7.96; Rh 3.50 0.01 -7.96; Rh 2.31 -3.59 -7.96; Rh -0.09 -4.80 -7.96; Rh -4.91 -1.19 -7.95; Rh 4.71 -2.39 -7.96; Rh 1.72 0.58 9.39; Rh -0.68 1.78 9.39; Rh 0.51 -1.83 9.39; Rh -0.07 5.98 7.50; Rh -1.87 -0.62 9.39; Rh -0.70 -0.59 -9.86; Rh 1.71 0.61 -9.85; Rh -1.90 1.81 -9.86; Rh 2.93 2.97 9.40; Rh 0.52 4.18 9.40; Rh 0.51 3.00 -9.86; Rh 0.51 -3.01 -9.86; Rh -0.68 -4.23 9.39; Rh -3.08 2.97 9.40; Rh -4.29 0.59 9.40; Rh 2.92 -1.80 -9.86; Rh -3.09 -1.80 -9.86; Rh -1.89 -4.20 -9.86; Rh -1.87 5.38 9.40; Rh 5.31 -0.59 -9.86; Rh -0.08 -0.01 11.31; Rh 1.71 -5.40 -9.85; Rh 2.32 -1.22 11.27; Rh 1.11 2.38 11.31; Rh -2.47 1.19 11.31; Rh -1.28 -2.44 11.31; Rh -0.10 1.20 -11.77; Rh 1.11 -1.20 -11.73; Rh 3.54 1.19 11.31; Rh -3.69 -1.22 11.27; Rh -1.28 3.57 11.31; Rh -2.49 0.01 -11.77; Rh -1.30 -2.42 -11.77; Rh 2.32 2.40 -11.77; Rh 3.52 0.01 -11.77; Rh 2.32 -3.61 -11.77; Rh -4.90 2.38 11.31; Rh -0.10 -4.81 -11.77; Rh -4.90 -1.20 -11.73; Rh -0.08 6.00 11.31; Rh 4.71 -2.42 -11.77; Rh 1.74 0.57 13.13; Rh 0.53 -1.79 13.13; Rh -1.90 -0.64 13.13; Rh -0.68 1.79 13.38; Rh -0.67 -0.63 -13.59; Rh 1.69 0.58 -13.59; Rh 2.90 3.01 13.13; Rh 0.53 4.22 13.13; Rh -4.27 0.57 13.13; Rh -3.11 3.01 13.13; Rh 0.54 -3.00 -13.59; Rh 0.54 3.01 -13.59; Rh 2.90 -1.79 -13.59; Rh -0.68 -4.22 13.38; Rh -3.11 -1.79 -13.59; Rh -1.89 1.80 -13.84; Rh -1.90 5.37 13.13; Rh -1.89 -4.21 -13.84; Rh 5.34 -0.63 -13.59; Rh 1.69 -5.43 -13.59"}, "run_times": ["relaxations with the learned potential PET-MAD, which propose the guest's sites, 3 runs (108 to 150 atoms): 89 to 179 s each on 16 vCPUs (AMD EPYC, Intel Xeon).", "r²SCAN relaxation, 15 runs (108 to 150 atoms): 100 to 933 s each on 8 vCPUs (AMD EPYC, AMD EPYC 9755, Intel Xeon).", "r²SCAN single point, with a search for lower electronic states, in the DFT code, 2 runs (108 to 150 atoms): 33 to 117 s each on one H200.", "r²SCAN single point, with a search for lower electronic states, in the DFT code, 10 runs (108 to 150 atoms): 506 to 3,527 s each on 16 vCPUs (AMD EPYC, AMD EPYC 9755, Intel Xeon).", "PBEsol stresses of the perfect crystal, for its lattice, in the DFT code (1 atoms): 6 s on 16 vCPUs (AMD EPYC).", "PBEsol single point, with a search for lower electronic states, in the DFT code, 2 runs (108 atoms): 144 to 230 s each on 8 vCPUs (AMD EPYC, AMD EPYC 9755).", "RPBE stresses of the perfect crystal, for its lattice, in the DFT code (1 atoms): 5 s on 16 vCPUs (AMD EPYC).", "RPBE single point, with a search for lower electronic states, in the DFT code, 2 runs (108 atoms): 247 to 458 s each on 8 vCPUs (AMD EPYC, AMD EPYC 9755).", "PBEsol single point, with a search for lower electronic states, in the DFT code (150 atoms): 463 s on 16 vCPUs (Intel Xeon).", "PBEsol single point, with a search for lower electronic states, in the DFT code, 2 runs (150 atoms): 31 to 41 s each on one H200.", "RPBE single point, with a search for lower electronic states, in the DFT code (150 atoms): 540 s on 16 vCPUs (Intel Xeon).", "RPBE single point, with a search for lower electronic states, in the DFT code, 2 runs (150 atoms): 27 to 40 s each on one H200.", "r²SCAN relaxation (150 atoms): 25 s on one H200.", "r²SCAN relaxation, 3 runs (150 to 151 atoms): 323 to 794 s each on 16 vCPUs (AMD EPYC, Intel Xeon).", "r²SCAN relaxation (150 atoms): 15 s on one H100.", "r²SCAN single point, with a search for lower electronic states, in the DFT code, 2 runs (150 to 151 atoms): 109 to 120 s each on one H100.", "PBEsol single point, with a search for lower electronic states, in the DFT code, 2 runs (150 to 151 atoms): 43 to 45 s each on one H100.", "RPBE single point, with a search for lower electronic states, in the DFT code, 2 runs (150 to 151 atoms): 35 to 45 s each on one H100."]}